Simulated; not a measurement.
{"material": "P-3m1 MgAl₂C₂(0001) on Fm-3m Li₂Te(111)", "family": "junctions of semiconductors and insulators", "design": {"substrate": "Li2Te", "film": "MgAl2C2", "fit": 1}, "method": "One abrupt interface between two stoichiometric slabs in vacuum, at 0 K, with the film strained to the substrate. Indices are on the axes of each space group's standard setting. Each crystal was relaxed beforehand in r²SCAN+rVV10 in VASP. The learned potential PET-MAD ranked its faces and endings, and with D3 chose the arrangement, and but for magnetic metals and some other magnets set the film's thinning and inner displacements and each slab's far face, which DFT holds as they are. r²SCAN+rVV10 in our DFT code (PAW, 480 eV, dipole correction) relaxed up to 6 Å on each side of the interface, and the same atoms of each slab alone, for up to three pairs of endings. The values are those of the pair with the highest work of separation less the cost of its two cuts, which is the potential's less what the bare slabs gain in DFT. Band edges are those of the unstrained bulk crystals in HSE06, plus any spin–orbit shift from r²SCAN in VASP, lined up by the atoms' potentials in each slab's middle, and followed to the interface along any field there.", "check_against_measurements": {"summary": "The valence offsets were compared with published measurements on 103 pairs, whatever face was measured, and the conduction offsets on 40, many of them derived from measured gaps. They were 0.91 and 0.93 eV off (root mean square). Half of the valence offsets were within 0.38 eV, but 19 missed by over 1 eV, and the worst by 3.9 eV. Sorted afterwards, those with a face that is said to be made neutral by a partly filled plane, or with a warning of a field, did no better than predicting no change, and those with a gap of over 6 eV were about 1.2 eV off. The work and the dipole are unchecked. About a fifth of the library was added after this comparison: most of its magnets, ordered alloys and semimetals, every crystal of over 24 atoms, and those with Pr, Nd or a noble gas.", "properties": {"valence offset": {"bar": "missed, with a mean error in a change of 0.92 eV, against a bar of 0.35 and 1.76 for predicting no change", "least_change_taken_as_resolved": "0.95 eV"}, "conduction offset": {"bar": "missed, with a mean error in a change of 0.70 eV, against a bar of 0.35 and 1.42 for predicting no change", "least_change_taken_as_resolved": "0.95 eV"}}}, "known_limit": "Our DFT code often warns that a k-mesh, which is shifted off Γ, lacks the crystal's symmetry. For 107 bulk crystals with that warning, the HSE06 gaps were within 0.1 eV of VASP's. Its effect on the slabs is untested.", "warnings": ["Nothing tests how far the two crystals would react in time, or whether this interface could be grown. Other faces, endings or oxygen contents can give very different values."], "substrate": {"formula": "Li2Te", "space_group": "Fm-3m", "lattice_lengths_A": [6.484, 6.484, 6.484], "face": "(111)", "cells_in_the_ending": 1, "outer_planes_before_relaxing": "Li, Te at 0.9 Å, Li at 1.9 Å", "on_the_relaxed_bare_face": "each element's outermost atom lies at a depth of 0.0 Å for Li and 0.7 Å for Te", "hse06_gap_eV": 2.92, "r2scan_rvv10_gap_without_spin_orbit_coupling_eV": 2.86, "spin_orbit_coupling_included": true, "bare_ionisation_energy_eV": 4.59, "bare_electron_affinity_eV": 1.67}, "film": {"formula": "MgAl2C2", "space_group": "P-3m1", "lattice_lengths_A": [3.366, 3.366, 5.76], "face": "(0001)", "cells_in_the_ending": 1, "outer_planes_before_relaxing": "Al, C at 0.5 Å, Mg at 2.0 Å", "on_the_relaxed_bare_face": "each element's outermost atom lies at a depth of 0.0 Å for Al, 0.4 Å for C and 2.0 Å for Mg", "note": "The lattice lengths are the unstrained crystal's, and the bare levels the strained film's.", "hse06_gap_eV": 2.53, "r2scan_rvv10_gap_without_spin_orbit_coupling_eV": 2.13, "spin_orbit_coupling_included": false, "bare_ionisation_energy_eV": 4.69, "bare_electron_affinity_eV": 2.17}, "fit": "7 cells of MgAl₂C₂(0001) on 4 of Li₂Te(111), with [41-50] along [10-1], in 72.8 Å² and 200 atoms; the film is strained by +3.0% and +3.0% in the plane and −1.1% along its normal", "values": {"valence_offset_eV": 0.36, "conduction_offset_eV": -0.04, "work_of_separation_J_per_m2": 0.46, "shortest_distance_across_A": 2.4, "interface_dipole_eV": 0.46, "alignment": "between types I and II, as the two conduction edges are nearly level"}, "standard_errors": {}, "definitions": {"valence_offset_eV": "The film's valence edge less the substrate's.", "conduction_offset_eV": "The film's conduction edge less the substrate's.", "work_of_separation_J_per_m2": "The energy to part the interface into two relaxed slabs, with the film still strained.", "shortest_distance_across_A": "The shortest distance between an atom of the substrate and one of the film.", "interface_dipole_eV": "How far joining raises the film's levels against the substrate's, from where a common vacuum level puts them."}, "search": ["the learned potential PET-MAD, with D3's dispersion, relaxed 32 placings, and has a work of separation of 0.52 J/m² for this one", "Li₂Te ends, before relaxing and in one cell of its face, in Li, Te at 0.9 Å, Li at 1.9 Å", "MgAl₂C₂ ends, before relaxing and in one cell of its face, in Al, C at 0.5 Å, Mg at 2.0 Å"], "other_endings": [], "bonding": "shortest distance across 2.40 Å (C–Li, the film's atom first); contacts within 1.17 times their covalent radii and 0.7 Å of both atoms' shortest: Al–Li 8.2 per nm² at 2.77–2.81 Å", "structure": {"cell_A": [[9.17, 0.0, 0.0], [-4.585, 7.941, 0.0], [0.0, 0.0, 53.76]], "symbols": "Li Te Li Li Te Li Li Te Li Li Te Li Li Te Li Li Te Li Li Te Li Li Te Li Li Te Li Li Te Li Li Te Li Li Te Li Li Te Li Li Te Li Li Te Li Li Te Li Li Te Li Li Te Li Li Te Li Li Te Li Al C Mg C Al Al C Mg C Al Al C Mg C Al Al C Mg C Al Al C Mg C Al Al C Mg C Al Al C Mg C Al Al C Mg C Al Al C Mg C Al Al C Mg C Al Al C Mg C Al Al C Mg C Al Al C Mg C Al Al C Mg C Al Al C Mg C Al Al C Mg C Al Al C Mg C Al Al C Mg C Al Al C Mg C Al Al C Mg C Al Al C Mg C Al Al C Mg C Al Al C Mg C Al Al C Mg C Al Al C Mg C Al Al C Mg C Al Al C Mg C Al Al C Mg C Al", "substrate_atoms": 60, "positions_from_the_learned_potential_A": [[2.3, 1.33, 6.97], [0.0, 2.65, 7.64], [-2.29, 3.98, 8.6], [-0.0, 2.65, 10.45], [-2.29, 3.97, 11.39], [2.29, 1.32, 12.32], [-2.29, 3.97, 14.2], [2.29, 1.32, 15.13], [0.0, 2.65, 16.07], [2.29, 1.32, 17.94], [0.0, 2.67, 18.89], [6.87, 3.97, 19.85], [-0.06, 2.77, 21.66], [9.03, 0.15, 22.55], [2.28, 1.32, 22.82], [0.01, 5.3, 6.97], [-2.29, 6.62, 7.64], [0.01, 0.0, 8.6], [-2.29, 6.62, 10.45], [-4.58, 7.94, 11.39], [-0.0, 5.29, 12.32], [-4.58, 7.94, 14.2], [-0.0, 5.29, 15.13], [-2.29, 6.62, 16.07], [-0.0, 5.29, 17.94], [-2.32, 6.61, 18.89], [9.14, 0.03, 19.75], [-2.39, 6.51, 21.66], [6.86, 3.97, 22.73], [0.28, 5.17, 23.6], [6.88, 1.33, 6.97], [4.59, 2.65, 7.64], [2.3, 3.98, 8.6], [4.58, 2.65, 10.45], [2.29, 3.97, 11.39], [6.88, 1.32, 12.32], [2.29, 3.97, 14.2], [6.88, 1.32, 15.13], [4.58, 2.65, 16.07], [6.88, 1.32, 17.94], [4.6, 2.63, 18.89], [2.33, 3.98, 19.74], [4.7, 2.63, 21.65], [-0.07, 7.76, 22.55], [6.61, 1.14, 23.59], [4.59, 5.3, 6.97], [2.3, 6.62, 7.64], [4.59, 0.0, 8.6], [2.29, 6.62, 10.45], [0.0, 7.94, 11.39], [4.58, 5.29, 12.32], [0.0, 7.94, 14.2], [4.58, 5.29, 15.13], [2.29, 6.62, 16.07], [4.58, 5.29, 17.94], [2.29, 6.62, 18.83], [-0.02, 7.9, 19.74], [2.28, 6.62, 21.55], [2.46, 4.0, 22.55], [4.52, 5.61, 23.6], [4.24, 6.24, 46.79], [-2.97, 5.86, 46.39], [-3.62, 7.75, 44.79], [4.24, 6.24, 43.25], [-2.96, 5.86, 42.8], [4.24, 6.24, 41.09], [-2.96, 5.86, 40.64], [-3.62, 7.75, 39.09], [4.24, 6.24, 37.55], [-2.96, 5.86, 37.1], [4.24, 6.24, 35.4], [-2.96, 5.86, 34.95], [-3.62, 7.75, 33.4], [4.24, 6.24, 31.85], [-2.96, 5.86, 31.4], [4.23, 6.24, 29.69], [-2.98, 5.88, 29.27], [-3.61, 7.78, 27.74], [4.24, 6.15, 25.94], [-2.91, 5.82, 25.79], [0.96, 5.1, 46.79], [2.93, 4.72, 46.39], [2.27, 6.62, 44.79], [0.97, 5.11, 43.25], [2.93, 4.73, 42.8], [0.97, 5.1, 41.09], [2.93, 4.73, 40.64], [2.28, 6.62, 39.09], [0.97, 5.1, 37.55], [2.93, 4.73, 37.1], [0.97, 5.1, 35.4], [2.93, 4.73, 34.95], [2.28, 6.62, 33.4], [0.97, 5.1, 31.85], [2.93, 4.73, 31.4], [0.97, 5.11, 29.69], [2.93, 4.73, 29.23], [2.27, 6.62, 27.6], [0.89, 5.15, 25.94], [2.85, 4.64, 25.58], [3.58, 2.83, 46.79], [5.55, 2.46, 46.39], [4.89, 4.35, 44.79], [3.59, 2.84, 43.25], [5.55, 2.46, 42.8], [3.59, 2.84, 41.09], [5.55, 2.46, 40.64], [4.9, 4.35, 39.09], [3.59, 2.84, 37.55], [5.55, 2.46, 37.1], [3.59, 2.84, 35.4], [5.55, 2.46, 34.95], [4.9, 4.35, 33.4], [3.59, 2.84, 31.85], [5.55, 2.46, 31.4], [3.59, 2.83, 29.71], [5.55, 2.44, 29.27], [4.84, 4.36, 27.69], [3.58, 2.82, 26.19], [5.55, 2.52, 25.79], [6.86, 3.97, 46.79], [-0.35, 3.59, 46.39], [-1.0, 5.48, 44.79], [6.86, 3.97, 43.25], [-0.34, 3.59, 42.8], [6.86, 3.97, 41.09], [-0.34, 3.59, 40.64], [-1.0, 5.48, 39.09], [6.86, 3.97, 37.55], [-0.34, 3.59, 37.1], [6.86, 3.97, 35.4], [-0.34, 3.59, 34.95], [-1.0, 5.48, 33.4], [6.86, 3.97, 31.85], [-0.34, 3.59, 31.4], [6.86, 3.97, 29.66], [-0.33, 3.6, 29.27], [-0.96, 5.53, 27.69], [6.86, 3.97, 26.35], [-0.41, 3.57, 25.79], [0.31, 1.7, 46.79], [2.27, 1.32, 46.39], [1.62, 3.22, 44.79], [0.31, 1.7, 43.25], [2.28, 1.32, 42.8], [0.31, 1.7, 41.09], [2.28, 1.32, 40.64], [1.62, 3.21, 39.09], [0.31, 1.7, 37.55], [2.28, 1.32, 37.1], [0.31, 1.7, 35.4], [2.28, 1.32, 34.95], [1.62, 3.21, 33.4], [0.31, 1.7, 31.85], [2.28, 1.32, 31.4], [0.31, 1.71, 29.71], [2.28, 1.32, 29.27], [1.64, 3.19, 27.74], [0.33, 1.71, 26.19], [2.27, 1.32, 25.8], [-1.66, 7.37, 46.79], [0.31, 6.99, 46.39], [4.24, 0.95, 44.79], [-1.65, 7.37, 43.25], [0.31, 6.99, 42.8], [-1.65, 7.37, 41.09], [0.31, 7.0, 40.64], [4.24, 0.94, 39.09], [-1.65, 7.37, 37.55], [0.31, 7.0, 37.1], [-1.65, 7.37, 35.4], [0.31, 7.0, 34.95], [4.24, 0.94, 33.4], [-1.65, 7.37, 31.85], [0.31, 7.0, 31.4], [-1.66, 7.37, 29.71], [0.31, 7.0, 29.23], [4.21, 0.94, 27.74], [-1.67, 7.39, 26.19], [0.27, 7.11, 25.57], [6.2, 0.56, 46.79], [8.17, 0.19, 46.39], [7.51, 2.08, 44.79], [6.21, 0.57, 43.25], [8.17, 0.19, 42.8], [6.21, 0.57, 41.09], [8.17, 0.19, 40.64], [7.52, 2.08, 39.09], [6.21, 0.57, 37.55], [8.17, 0.19, 37.1], [6.21, 0.57, 35.4], [8.17, 0.19, 34.95], [7.52, 2.08, 33.4], [6.21, 0.57, 31.85], [8.17, 0.19, 31.4], [6.21, 0.56, 29.7], [8.17, 0.19, 29.23], [7.54, 2.02, 27.69], [6.28, 0.61, 25.94], [8.29, 0.17, 25.57]], "relaxed_positions_A": [[2.3, 1.33, 6.97], [0.0, 2.65, 7.64], [-2.29, 3.98, 8.6], [-0.0, 2.65, 10.45], [-2.29, 3.97, 11.39], [2.29, 1.32, 12.32], [-2.29, 3.97, 14.2], [2.29, 1.32, 15.13], [0.0, 2.65, 16.07], [2.29, 1.32, 17.94], [0.01, 2.67, 18.86], [6.87, 3.97, 19.85], [-0.06, 2.77, 21.66], [9.04, 0.13, 22.53], [2.28, 1.32, 22.88], [0.01, 5.3, 6.97], [-2.29, 6.62, 7.64], [0.01, 0.0, 8.6], [-2.29, 6.62, 10.45], [-4.58, 7.94, 11.39], [0.0, 5.29, 12.32], [-4.58, 7.94, 14.2], [0.0, 5.29, 15.13], [-2.29, 6.62, 16.07], [0.0, 5.29, 17.94], [-2.32, 6.62, 18.86], [9.13, 0.03, 19.75], [-2.39, 6.51, 21.66], [6.86, 3.97, 22.69], [0.28, 5.18, 23.62], [6.88, 1.33, 6.97], [4.59, 2.65, 7.64], [2.3, 3.98, 8.6], [4.58, 2.65, 10.45], [2.29, 3.97, 11.39], [6.88, 1.32, 12.32], [2.29, 3.97, 14.2], [6.88, 1.32, 15.13], [4.58, 2.65, 16.07], [6.88, 1.32, 17.94], [4.6, 2.62, 18.86], [2.33, 3.98, 19.75], [4.71, 2.62, 21.66], [-0.06, 7.77, 22.52], [6.62, 1.13, 23.62], [4.59, 5.3, 6.97], [2.3, 6.62, 7.64], [4.59, 0.0, 8.6], [2.29, 6.62, 10.45], [0.0, 7.94, 11.39], [4.58, 5.29, 12.32], [0.0, 7.94, 14.2], [4.58, 5.29, 15.13], [2.29, 6.62, 16.07], [4.58, 5.29, 17.94], [2.29, 6.62, 18.8], [-0.02, 7.9, 19.75], [2.28, 6.62, 21.54], [2.45, 4.01, 22.53], [4.52, 5.61, 23.62], [4.24, 6.24, 46.82], [-2.97, 5.86, 46.42], [-3.62, 7.75, 44.82], [4.24, 6.24, 43.28], [-2.97, 5.86, 42.83], [4.24, 6.24, 41.12], [-2.96, 5.86, 40.67], [-3.62, 7.75, 39.13], [4.24, 6.24, 37.58], [-2.96, 5.86, 37.13], [4.24, 6.24, 35.43], [-2.96, 5.86, 34.98], [-3.62, 7.75, 33.43], [4.24, 6.24, 31.88], [-2.96, 5.86, 31.43], [4.23, 6.24, 29.73], [-2.98, 5.88, 29.29], [-3.6, 7.78, 27.77], [4.24, 6.15, 25.94], [-2.91, 5.83, 25.81], [0.96, 5.1, 46.82], [2.93, 4.73, 46.42], [2.27, 6.62, 44.82], [0.96, 5.11, 43.28], [2.93, 4.73, 42.83], [0.97, 5.11, 41.12], [2.93, 4.73, 40.67], [2.28, 6.62, 39.13], [0.97, 5.11, 37.58], [2.93, 4.73, 37.13], [0.97, 5.11, 35.43], [2.93, 4.73, 34.98], [2.28, 6.62, 33.43], [0.97, 5.11, 31.88], [2.93, 4.73, 31.43], [0.97, 5.11, 29.73], [2.93, 4.73, 29.26], [2.28, 6.62, 27.64], [0.89, 5.15, 25.94], [2.86, 4.64, 25.61], [3.58, 2.83, 46.82], [5.55, 2.46, 46.42], [4.89, 4.35, 44.82], [3.58, 2.84, 43.28], [5.55, 2.46, 42.83], [3.59, 2.84, 41.12], [5.55, 2.46, 40.67], [4.9, 4.35, 39.13], [3.59, 2.84, 37.58], [5.55, 2.46, 37.13], [3.59, 2.84, 35.43], [5.55, 2.46, 34.98], [4.9, 4.35, 33.43], [3.59, 2.84, 31.88], [5.55, 2.46, 31.43], [3.59, 2.83, 29.74], [5.54, 2.44, 29.29], [4.85, 4.36, 27.72], [3.58, 2.82, 26.21], [5.55, 2.52, 25.81], [6.86, 3.97, 46.82], [-0.35, 3.59, 46.42], [-1.0, 5.48, 44.82], [6.86, 3.97, 43.28], [-0.35, 3.59, 42.83], [6.86, 3.97, 41.12], [-0.34, 3.59, 40.67], [-1.0, 5.48, 39.13], [6.86, 3.97, 37.58], [-0.34, 3.59, 37.13], [6.86, 3.97, 35.43], [-0.34, 3.59, 34.98], [-1.0, 5.48, 33.43], [6.86, 3.97, 31.88], [-0.34, 3.59, 31.43], [6.86, 3.97, 29.69], [-0.33, 3.6, 29.29], [-0.97, 5.52, 27.72], [6.86, 3.97, 26.36], [-0.4, 3.56, 25.81], [0.31, 1.7, 46.82], [2.27, 1.32, 46.42], [1.62, 3.22, 44.82], [0.31, 1.7, 43.28], [2.27, 1.32, 42.83], [0.31, 1.7, 41.12], [2.28, 1.32, 40.67], [1.62, 3.21, 39.13], [0.31, 1.7, 37.58], [2.28, 1.32, 37.13], [0.31, 1.7, 35.43], [2.28, 1.32, 34.98], [1.62, 3.21, 33.43], [0.31, 1.7, 31.88], [2.28, 1.32, 31.43], [0.31, 1.71, 29.74], [2.28, 1.32, 29.3], [1.64, 3.19, 27.77], [0.33, 1.71, 26.21], [2.27, 1.32, 25.83], [-1.66, 7.37, 46.82], [0.31, 6.99, 46.42], [4.24, 0.95, 44.82], [-1.66, 7.38, 43.28], [0.31, 7.0, 42.83], [-1.65, 7.37, 41.12], [0.31, 7.0, 40.67], [4.24, 0.94, 39.13], [-1.65, 7.37, 37.58], [0.31, 7.0, 37.13], [-1.65, 7.37, 35.43], [0.31, 7.0, 34.98], [4.24, 0.94, 33.43], [-1.65, 7.37, 31.88], [0.31, 7.0, 31.43], [-1.66, 7.37, 29.74], [0.31, 7.0, 29.26], [4.21, 0.95, 27.77], [-1.67, 7.39, 26.21], [0.27, 7.1, 25.61], [6.2, 0.57, 46.82], [8.17, 0.19, 46.42], [7.51, 2.08, 44.82], [6.2, 0.57, 43.28], [8.17, 0.19, 42.83], [6.21, 0.57, 41.12], [8.17, 0.19, 40.67], [7.52, 2.08, 39.13], [6.21, 0.57, 37.58], [8.17, 0.19, 37.13], [6.21, 0.57, 35.43], [8.17, 0.19, 34.98], [7.52, 2.08, 33.43], [6.21, 0.57, 31.88], [8.17, 0.19, 31.43], [6.21, 0.56, 29.73], [8.17, 0.19, 29.26], [7.54, 2.04, 27.72], [6.28, 0.62, 25.94], [8.28, 0.17, 25.61]], "largest_force_eV_per_A": 0.075}, "run_times": ["structure search with the learned potential PET-MAD and D3 (200 atoms): 292 s on 16 vCPUs (AMD EPYC).", "r²SCAN+rVV10 potentials and edges of a bulk crystal in our DFT code, 2 runs (3 to 5 atoms): 4 to 5 s each on 16 vCPUs (AMD EPYC).", "HSE06 band edges of a bulk crystal in our DFT code, 2 runs (3 to 5 atoms): 6 s each on 16 vCPUs (AMD EPYC, Intel Xeon).", "r²SCAN+rVV10 relaxation of a slab in our DFT code, 3 runs (60 to 200 atoms): 126 to 178 s each on 16 vCPUs (Intel Xeon).", "r²SCAN+rVV10 single point of a slab in our DFT code, 3 runs (60 to 200 atoms): 102 to 337 s each on 16 vCPUs (Intel Xeon)."]}